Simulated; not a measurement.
{"formula": "CaCr6Ge6", "space_group": "Amm2", "property": "magnetic ground state among collinear orders", "method": {"name": "r²SCAN", "program": "dft", "known_error": "On metals of V to Ni other than oxides and halides in our tests, it told rightly whether a magnet has a net moment or is an antiferromagnet in 82 of 96, made strong magnets' net moments 14% too large on average, and gave moments to 13 of 22 that have no magnetic order. Its competing phases and elements may have used any of our builds. Put on one zero, their energies agreed within 0.13 meV per atom in nine of ten, but about one magnetic run in fifty ended in another state."}, "notes": ["The moments are spins alone, and a site's is that within a sphere whose radius is about 0.4 of its atom's shortest bond.", "A label such as Cr1 counts that element's sites, in the structure's order.", "Plain r²SCAN's moments in the antiferromagnetic metals that we tested were about right where the measured ones are large, but 1 to 2 μB too high where those are about 2 μB or less. Plain r²SCAN also gives moments, small or large, to many metals that have no magnetic order.", "r²SCAN's large moments on Cr made several metals' volumes over 5% too large in our tests."], "caution": "Some of these results are doubtful; see the notes after them.", "values": {"magnetic_order": "antiferromagnetic", "kind_of_order_is_decided_in_this_method": true, "net_moment_μB_per_formula_unit": 0.0, "site_moments_μB": {"Cr1": [2.95, -2.95], "Cr2": [2.84, -2.84], "Ge2": [0.05, -0.05], "Ge3": [0.05, -0.05], "Ge1": [0.06, -0.06]}, "list_of_orders": [{"order": "the ground state's order (spins opposed in 2/3 of the Cr–Cr pairs at 2.70 Å, none at 4.10 Å and 1/3 at 4.67 Å)", "energy_meV_per_magnetic_atom": -262}, {"order": "spins opposed in 2/3 of the Cr–Cr pairs at 2.70 Å, none at 4.10 Å and 2/3 at 4.67 Å", "energy_meV_per_magnetic_atom": -236}, {"order": "spins opposed in 2/3 of the Cr–Cr pairs at 2.70 Å, all at 4.10 Å and 1/3 at 4.67 Å", "energy_meV_per_magnetic_atom": -192}, {"order": "spins opposed in 2/3 of the Cr–Cr pairs at 2.70 Å, all at 4.10 Å and 2/3 at 4.67 Å", "energy_meV_per_magnetic_atom": -160}, {"order": "parallel spins", "energy_meV_per_magnetic_atom": 0}]}, "structure": {"cell": {"a": 8.266, "b": 9.478, "c": 5.316}, "sites": [["Ca", "2a", 0, 0, 0], ["Cr", "4c", 0.2542, 0, 0.4794], ["Cr", "8f", 0.2513, 0.2434, 0.2604], ["Ge", "4c", 0.3471, 0, 0.9808], ["Ge", "4d", 0, 0.164, 0.5059], ["Ge", "4e", 0.5, 0.1678, 0.515]], "relaxed_in": "r²SCAN", "starting_structure": "a guess, made by putting other elements into a structure that a learned potential had relaxed, and scaling its cell"}, "ground_state": {"method": "r²SCAN", "program": "dft", "energy_above_hull_meV_per_atom": 0}, "notes_on_the_results": {"notes": ["By their coarse meshes of k-points, the list's energies can be several meV off.", "The crystal's relaxation began in space group P6/mmm with 13 atoms in the primitive cell, and didn't keep that symmetry.", "Spins are opposed in all of the Cr1–Cr2 pairs at 2.58 Å and in all of the Cr2–Cr2 pairs at 2.66 Å. The spins form (001) layers 1.2 to 1.5 Å apart, two up and two down. In the usual hexagonal axes of the undistorted crystal, they are (110) layers.", "This is the lowest state found from 28 collinear starts. The list's distances and energies, per Cr, are from rougher runs with fewer k-points, on one structure close to the final one. With the two compared states relaxed and with the full k-points, this state lies 264 meV per Cr below parallel spins. The list leaves out further states, from −0.1 up.", "By our own fit to the orders' energies, the Cr–Cr pairs at 2.70 Å favour opposed spins, yet this order has 1/3 of them parallel. So a non-collinear order, which this search leaves out, is likely to be lower."]}}